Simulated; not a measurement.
{"formula": "Y6NiTe5", "space_group": "C2/m", "property": "plasma frequency and Fermi velocity", "method": {"name": "r²SCAN+rVV10", "program": "The DFT code and BoltzTraP2 26.3.1", "known_error": "In our tests on 28 metals, its plasma frequencies missed the measured ones by 13% in the median and were mostly too high, most of all in the magnets Fe and FeSn, at 1.7 and 2.6 times the measured."}, "notes": ["BoltzTraP2 interpolated the bands from 1241 irreducible k-points. The sums over the Fermi surface are at 300 K, without spin–orbit coupling. The plasma frequency is Drude's, unscreened. All electrons are taken to have one mean free path λ, which isn't calculated. Correlations that make electrons heavier are left out."], "caution": "Some of these results are doubtful; see the notes after them.", "values": {"plasma_frequency_eV": 1.29, "rms_fermi_velocity_1e5_m_per_s": 2.57, "resistivity_times_mean_free_path_1e-16_ohm_m2": 85.1, "lowest_plasma_frequency_eV": 1.25, "highest_plasma_frequency_eV": 1.32, "resistivity_times_mean_free_path_along_best_axis_1e-16_ohm_m2": 76.9, "resistivity_times_mean_free_path_along_worst_axis_1e-16_ohm_m2": 91.6}, "structure": {"cell": {"a": 7.519, "b": 12.963, "c": 7.459, "beta": 109.54}, "sites": [["Y", "4i", 0.2136, 0, 0.77], ["Y", "8j", 0.2177, 0.1456, 0.2203], ["Ni", "2a", 0, 0, 0], ["Te", "2d", 0, 0.5, 0.5], ["Te", "4g", 0, 0.3356, 0], ["Te", "4h", 0, 0.1813, 0.5]], "relaxed_in": "r²SCAN+rVV10", "starting_structure": "a guess, made by putting other elements into another crystal's structure, and relaxing or resizing it with learned potentials"}, "ground_state": {"method": "r²SCAN+rVV10", "program": "dft", "energy_above_hull_meV_per_atom": 0, "magnetic_order": "none"}, "notes_on_the_results": {"notes": ["The plasma frequency is 1.32 eV at 2° from a, 1.30 along b and 1.25 at 2° from the normal to the ab plane, with a root mean square of 1.29. On their own k-mesh, these sums have 0.27 states per eV and atom at the Fermi level.", "The resistivity times λ is 76.9 × 10⁻¹⁶ Ω m² at 9° from [101], 88.3 along b and 91.6 at 10° from [10−1], with a harmonic mean of 85.1.", "In this method it has few carriers, whose number rests on a slight overlap of the bands, so these figures are only rough."]}, "run_times": {"this_property": ["r²SCAN+rVV10 single point with band energies, 7 runs (12 atoms, 135 k-points): from 13 s (bands at 77 k-points) to 65 s (bands at 1,241 k-points) on 16 vCPUs (AMD EPYC), summing to 3.8 min.", "BoltzTraP2, band interpolation and Boltzmann transport, 4 runs (12 atoms, 6 bands): from 2 s (77 irreducible k-points) to 6 s (1,241 irreducible k-points) on 4 vCPUs (Intel Xeon), summing to 13 s.", "Together these used 62 vCPU-minutes."]}}